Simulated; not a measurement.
{"series": "Adsorption of ammonia and the primary amines, RNH2, on Ir(111), with a quarter layer of O in fcc hollows (2×2)", "what_changes": "the group R", "about": "These values are gathered from the members' own records, and the series may have further members that aren't given here. A pair of members is compared in the methods that have both. The methods disagree on it if two put it in opposite orders, each by more than any stated margin, and it's otherwise too close to tell if one is within that margin. Signs are counted likewise. A percentage is null where the mean size is within the margin. Agreement between methods doesn't show that they're right.", "quantities": [{"quantity": "adsorption energy, in eV", "methods_and_checks": ["Plane-wave PAW DFT, with one adsorbate in a periodic slab's cell. A learned potential proposed the poses, r²SCAN+rVV10 relaxed the best, and the other functionals took its lowest structure, which they relaxed again on metals and left as it was elsewhere, so another form may be lower in them. Each value is for the lowest structure found in which the adsorbate stays whole, counted from the clean slab and the free adsorbate, and is negative for binding. A member that reacted in every start, or in effect in its lowest structure, is missing. Reactions weren't searched for and no barrier was calculated, so a member with no remark on a lower product may be only metastable too. Members can also differ in their cell, as each one's coverage shows, and unlike surfaces in their slab's thickness and in how fully they're ended."], "members": [{"member": "NH3", "note": "1.0 per nm²; N bonded to the surface's Ir at 2.13 Å; its class is unchecked against measurements", "r²SCAN+rVV10": -1.74, "rev-vdW-DF2": -1.57, "vdW-DF2": -1.16, "RPBE": -0.97}, {"member": "MeNH2", "note": "1.0 per nm²; N bonded to the surface's Ir at 2.15 Å, hydrogen-bonded; its class is unchecked against measurements", "r²SCAN+rVV10": -1.92, "rev-vdW-DF2": -1.72, "vdW-DF2": -1.31, "RPBE": -0.91}, {"member": "EtNH2", "note": "1.0 per nm²; N bonded to the surface's Ir at 2.14 Å, hydrogen-bonded; its class is unchecked against measurements", "r²SCAN+rVV10": -1.98, "rev-vdW-DF2": -1.77, "vdW-DF2": -1.35}, {"member": "tBuNH2", "note": "1.0 per nm²; N bonded to the surface's Ir at 2.18 Å, hydrogen-bonded; its class is unchecked against measurements", "r²SCAN+rVV10": -1.9, "rev-vdW-DF2": -1.66, "vdW-DF2": -1.25}, {"member": "aniline", "note": "1.0 per nm²; C bonded to the surface's Ir at 2.13 Å, with 2 Ir–O bonds of the slab opened; its class is unchecked against measurements", "r²SCAN+rVV10": -2.12, "rev-vdW-DF2": -1.77, "vdW-DF2": -0.11}], "agreement": {"margin": 0.05, "all methods": {"on_each_member's_sign": {"agree": 5, "disagree": 0}, "on_each_pair's_order": {"agree": 3, "disagree": 5, "too_close_to_tell": 2}}, "rev-vdW-DF2 against r²SCAN+rVV10": {"on_each_member's_sign": {"agree": 5, "disagree": 0}, "on_each_pair's_order": {"agree": 6, "disagree": 0, "too_close_to_tell": 4}, "mean_difference": 0.234, "mean_absolute_difference_as_percent_of_the_mean_size": 12.1, "mean_absolute_difference_in_changes_between_members_as_percent_of_their_mean_size": 47.6}, "vdW-DF2 against r²SCAN+rVV10": {"on_each_member's_sign": {"agree": 5, "disagree": 0}, "on_each_pair's_order": {"agree": 4, "disagree": 4, "too_close_to_tell": 2}, "mean_difference": 0.896, "mean_absolute_difference_as_percent_of_the_mean_size": 46.4, "mean_absolute_difference_in_changes_between_members_as_percent_of_their_mean_size": 345.2}, "RPBE against r²SCAN+rVV10": {"on_each_member's_sign": {"agree": 2, "disagree": 0}, "on_each_pair's_order": {"agree": 0, "disagree": 1}, "mean_difference": 0.89, "mean_absolute_difference_as_percent_of_the_mean_size": 48.6, "mean_absolute_difference_in_changes_between_members_as_percent_of_their_mean_size": 133.3}}}]}